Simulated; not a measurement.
{"formula": "YCu6O8Br", "space_group": "Fm-3m", "property": "magnetic ground state among collinear orders", "method": {"name": "r²SCAN", "program": "dft", "known_error": "On oxides and halides that come out as metals without a U in our tests, it told rightly whether a magnet has a net moment or is an antiferromagnet in 25 of 44, and gave moments to 32 of 38 that have no magnetic order. Its competing phases and elements may have used any of our builds. Put on one zero, their energies agreed within 0.13 meV per atom in nine of ten, but about one magnetic run in fifty ended in another state."}, "notes": ["The moments are spins alone, and a site's is that within a sphere whose radius is about 0.4 of its atom's shortest bond.", "The polarisation is averaged over about 0.1 eV.", "Without a U, r²SCAN can turn an insulating oxide or halide with moments into a metal.", "r²SCAN can give a metal moments that are too large, or that the real one lacks, and can choose the wrong order."], "caution": "Some of these results are doubtful; see the notes after them.", "structure": {"cell": {"a": 9.197}, "sites": [["Y", "4a", 0, 0, 0], ["Cu", "24d", 0, 0.25, 0.25], ["Br", "4b", 0.5, 0.5, 0.5], ["O", "32f", 0.1446, 0.1446, 0.1446]], "relaxed_in": "r²SCAN", "starting_structure": "a guess, made by putting other elements into another crystal's structure, and relaxing or resizing it with learned potentials"}, "values": {"magnetic_order": "ferrimagnetic", "kind_of_order_is_decided_in_this_method": true, "net_moment_μB_per_formula_unit": 2.0, "magnetisation_T": 0.12, "site_moments_μB": {"Cu": [0.39, -0.53], "O": [0.12, 0.01]}, "spin_polarisation_at_fermi_level_percent": 94, "whole_band_gap_of_the_insulating_spin_eV": 0.25, "list_of_orders": [{"order": "the ground state's order (spins opposed in 1/3 of the Cu–Cu pairs at 3.25 Å, 1/3 at 4.60 Å and 1/3 at 5.63 Å)", "energy_meV_per_magnetic_atom": -1.7}, {"order": "parallel spins", "energy_meV_per_magnetic_atom": 0}, {"order": "spins opposed in 5/12 of the Cu–Cu pairs at 3.25 Å, half at 4.60 Å and half at 5.63 Å", "energy_meV_per_magnetic_atom": 3.6}, {"order": "spins opposed in 1/3 of the Cu–Cu pairs at 3.25 Å, 1/3 at 4.60 Å and 2/3 at 5.63 Å", "energy_meV_per_magnetic_atom": 4.1}]}, "ground_state": {"method": "r²SCAN", "program": "dft", "energy_above_hull_meV_per_atom": 0}, "notes_on_the_results": {"notes": ["By their coarse meshes of k-points, the list's energies can be several meV off.", "Spins are opposed in 1/3 of the Cu–Cu pairs at 3.25 Å and in 1/3 at 4.60 Å.", "This is the lowest state found from 13 collinear starts. The list's distances and energies, per Cu, are from rougher runs with fewer k-points, on the structure relaxed from parallel spins. With the two compared states relaxed and with the full k-points, this state lies 5.2 meV per Cu below parallel spins. The list leaves out further states, from +4.7 up.", "In its magnetic order, a distortion strains the crystal by up to 0.3% and shifts atoms by up to 0.03 Å, which is averaged out in the structure that is given. Before that averaging, 5/6 of Cu has 4 O (2 at 1.90 and 2 at 1.91 Å) and 1/6 has 4 O at 1.94 Å.", "It is a half-metal, with its gap in the minority spin. The polarisation's average reaches an edge of that gap, so the polarisation isn't a half-metal's 100% in the other spin, and the crystal may only be near one."]}}